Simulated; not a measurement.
{"formula": "Ba3As2", "space_group": "I-42d", "property": "Bader charges", "method": {"name": "r²SCAN+rVV10, with Bader's analysis of the density", "program": "our DFT code", "known_error": "In our tests on over 100 crystals, our DFT code's and VASP's mean charges of an element differed by 0.01 e in the median, and by about 0.3 e at most, in perchlorates, where our DFT code's match a calculation with all the electrons."}, "notes": ["A Bader charge is not an oxidation state: in a salt it's usually smaller, and in an alloy it also counts how the atoms share the space.", "Our own script averages the atoms' charges, and gives any maximum of the density on a bond between two like atoms of a non-metal or metalloid to those atoms."], "caution": "The crystal's structure or ground state is in some doubt; see the notes after the results.", "structure": {"cell": {"a": 9.971, "c": 29.869}, "sites": [["Ba", "16e", 0.0645, 0.1852, 0.0655], ["Ba", "16e", 0.0701, 0.1879, 0.3912], ["Ba", "16e", 0.0846, 0.1614, 0.7321], ["As", "8c", 0, 0, 0.1652], ["As", "8d", 0.3787, 0.25, 0.125], ["As", "16e", 0.139, 0.2407, 0.2885]], "relaxed_in": "r²SCAN+rVV10", "starting_structure": "a guess, made by putting other elements into another crystal's structure, and relaxing or resizing it with learned potentials"}, "values": {"mean_charges_e": {"Ba": 1.24, "As": -1.86}, "mean_basin_volumes_Å3": {"Ba": 31.4, "As": 45.4}}, "ground_state": {"method": "r²SCAN+rVV10", "program": "our DFT code", "energy_above_hull_meV_per_atom": 0, "magnetic_order": "none"}, "notes_on_the_results": {"notes": ["The remaining notes are on the crystal's structure and ground state.", "An estimate puts this formula's other structure higher. It rests on a stored DFT result in our DFT code's r²SCAN, shifted by a fit to the scale of our DFT code's r²SCAN+rVV10. Only the shift depends on a structure that a learned potential relaxed.", "In r²SCAN+rVV10, a gap as narrow as this crystal's is often half the real one, or less."]}, "run_times": {"this_property": ["Our DFT code, r²SCAN+rVV10 single point with Bader charges (40 atoms, 32 k-points): 69 s on 16 vCPUs (AMD EPYC)."]}}